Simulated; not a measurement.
{"series": "Thermal ALD from Ni(dmap)2 and SiH3N(CH3)2", "what_changes": "the film or its face", "about": "These values are gathered from the members' own records, and the series may have further members that aren't given here. A pair of members is compared in the methods that have both. The methods disagree on it if two put it in opposite orders, each by more than any stated margin, and it's otherwise too close to tell if one is within that margin. Signs are counted likewise. A percentage is null where the mean size is within the margin. Agreement between methods doesn't show that they're right.", "quantities": [{"quantity": "the lowest temperature at which the precursor by itself goes on depositing its metal, or a carbide, nitride, oxide or phosphide of it, in K", "methods_and_checks": ["Our own mean-field simulations of thermal ALD on one face of the film, every 25 °C from 50 to 650 °C, with rate constants from plane-wave DFT: rev-vdW-DF2's structures and vibrations, and each functional's single points. Doses are 10 Pa of the precursor for 2 s and 100 Pa of each co-reactant for 10 s. optB88-vdW is close kin to rev-vdW-DF2, and RPBE has no dispersion, which can give a molecule a false barrier to landing. The model has only the film's own surface and buries free carbon only where a quantity says so, so it can miss the decomposition that ends a real window. It assumes that by-products never return, so that an uphill cycle can run, that a dose of Si or B limits itself, and that just one layer of a compound film can react in a cycle, and mixes freely. It also assumes that H and a co-reactant's own species don't crowd the precursor's, though in DFT's layers they do. Many windows rest on that, so a note gives rev-vdW-DF2's value with shared crowding where it differs. Each cycle has its own list of steps, whose choice can change a carbon-bearing precursor's growth hundreds of times, and decide whether there is any. A full layer can jam, since a step's products need their whole size in it, which can give a false lack of growth. Growth can be very sensitive to those sizes: making one residue 7% smaller cut one cycle's a hundredfold, and giving fragments that differ only in H their own sizes, in place of one, moved some onsets by over 200 K, in several functionals alike. Growth counts as the film's where it's near its composition, the precursor doesn't go on depositing with its residues, and no one foreign solid stays favoured, with over one atom a nm² of its foreign elements on the face, through all the doses (in unlimited growth, the precursor's) of the last cycle, or of most of the last ones where they swing. One usually is after some dose, so a real film may be impure. Growth doesn't count as self-limited where a longer dose of the precursor, or of a co-reactant with Al or Zn, was found to raise the deposit steeply, to several layers. All four functionals put every checked deposition from a halide, a carbonyl or RuO4 too far uphill, by about half of its enthalpy's mean size, so a lack of growth, or etching, may be false even where they agree. This model missed our pass mark against published processes (70% of each outcome right, and temperatures within 50 K, better than guessing their median and 75% in order). So did an earlier version, whose cases guided its changes. It ran at its own doses, on flat faces, and is fitted to no case, but wasn't built blind to any. Growth counted, self-limited or not, at any temperature that the paper tried, unless one foreign solid stayed favoured. The figures are rev-vdW-DF2's. Its new cases are too few for a pass. Of 6 processes that grew the metal, it grew it in 3, but all of those are just old cases with one more dose. In 6 that grew an oxide or a nitride, it grew no metal, but nothing else either. For 7 precursors, its temperatures of decomposition were a mean 219 K from the published ones (42% of the absolute temperature; +162 K with its sign), or 120 K (23%; +40 K) if their carbon can become graphite, against 85 K for guessing their median. Many of the published ones are only upper bounds, and one is disputed. On the old cases, which are no test of the changes, it grew the metal in 19 of the 24 that did (RPBE in 4, and rev-vdW-DF2 in 2 if every adsorbate crowds every other), and wrongly in 3 of the 11 that didn't. It was off by 78 K (16%; +58 K) in 18 lowest reported temperatures of growth, against 47 K for guessing, and by 267 K (50%; +255 K) in 8 of decomposition, or 126 K (24%; +37 K) with graphite, against 86 K. Temperatures outside 50 to 650 °C count as those ends, and without graphite 9 of the 15 precursors didn't decompose below 650 °C. Most of the processes that grew the metal burn the ligands of Ru, Rh or Ir, and none confirms the model's growth from a chloride, or of a silicide or an aluminide. The model also missed our pass mark on published processes for Co, Cu, Ni, Pt, W and four nitrides, with no silicide or aluminide among them. They were listed beforehand, but the model was then changed after runs on closely related cycles, and a few weren't calculated. In rev-vdW-DF2 it grew the metal in 13 of 15 that did (7 if every adsorbate crowds every other, and 4 in RPBE), though two of those were only a Cu precursor's own decomposition. The count stayed at 13 until more of nitrogen's steps were added, which made it 14, but that came after these results had been seen, so the gain is no test. It grew the metal in just 2 of 12 more that had been set aside as poorer tests. It grew a conducting nitride in 2 of 10 that did, and only from 450 °C. Of 28 that gave an oxide, another nitride or nothing, it wrongly grew the conductor in 11 (4 with that crowding), and nothing in 14. With O₂ or O₃ as the only co-reactant, all 12 processes of Co, Cu, Ni and W really gave oxides, but it gave the metal in 7. It was off by a mean 122 K (23% of the absolute temperature; +89 K with its sign) in 11 lowest reported temperatures of growth, most of all on the nitrides, against 79 K for guessing their median. In 11 temperatures of decomposition, many only bounds and none on Cu or Ni, it was off by 264 K (51%; +264 K), or 135 K (26%; +84 K) with graphite, against 66 K. Those figures count as 650 °C the 2 that didn't grow below that, and the 7 that didn't decompose (1 with graphite)."], "members": [{"member": "NiSi(010)", "note": "Any metal from the precursor by itself grows at this compound face's rates, though it would soon cover the face, so such growth may be false. As the precursor lands, a ligand already lets go of much of its hold on the metal, so its binding includes that, and its first barriers aren't those of the whole molecule. Whether a search finds such a form is partly chance, and can make similar precursors' binding differ by over 2 eV. The precursor's carbon has no sink in the model's main runs, so any that stays shuts the face, and limits the growth by assumption. A lack of deposition by the precursor alone, or a window's upper end, is therefore no sign that it's stable. In the other limit, if its carbon can also become graphite with no barrier, which may be too easy, the precursor alone first goes on depositing at 200 °C in rev-vdW-DF2. Only bare C atoms and chains become graphite, so any other fragments can jam the face, and delay that by over 100 K. Near or below the simulated amounts of Ni* and O*, DFT's layers rebuild the face or react, so their saturation is unsure, and a real face may go on reacting.", "rev-vdW-DF2": 473.0, "r²SCAN+rVV10": 498.0, "optB88-vdW": 473.0, "RPBE": 498.0}, {"member": "NiSi(111)", "note": "No temperature can be given in rev-vdW-DF2, r²SCAN+rVV10, optB88-vdW and RPBE. As the precursor lands, a ligand already lets go of much of its hold on the metal, so its binding includes that, and its first barriers aren't those of the whole molecule. Whether a search finds such a form is partly chance, and can make similar precursors' binding differ by over 2 eV. The precursor's carbon has no sink in the model's main runs, so any that stays shuts the face, and limits the growth by assumption. A lack of deposition by the precursor alone, or a window's upper end, is therefore no sign that it's stable. In the other limit, if its carbon can also become graphite with no barrier, which may be too easy, the precursor alone still stops up to 650 °C in rev-vdW-DF2. Other residues, or fragments that don't reach bare C, can still shut the face, so that is no sign of stability either. Near or below the simulated amounts of O*, DFT's layers rebuild the face or react, so their saturation is unsure, and a real face may go on reacting."}, {"member": "NiSi₂(111)", "note": "No temperature can be given in RPBE. With shared crowding, none. Any metal from the precursor by itself grows at this compound face's rates, though it would soon cover the face, so such growth may be false. The precursor's carbon has no sink in the model's main runs, so any that stays shuts the face, and limits the growth by assumption. A lack of deposition by the precursor alone, or a window's upper end, is therefore no sign that it's stable. In the other limit, if its carbon can also become graphite with no barrier, which may be too easy, the precursor alone still stops up to 650 °C in rev-vdW-DF2. Other residues, or fragments that don't reach bare C, can still shut the face, so that is no sign of stability either. Near or below the simulated amounts of O*, DFT's layers rebuild the face or react, so their saturation is unsure, and a real face may go on reacting.", "rev-vdW-DF2": 823.0, "r²SCAN+rVV10": 898.0, "optB88-vdW": 848.0}, {"member": "δ-Ni₂Si(100)", "note": "No temperature can be given in RPBE. With shared crowding, 323 K. Any metal from the precursor by itself grows at this compound face's rates, though it would soon cover the face, so such growth may be false. The precursor's carbon has no sink in the model's main runs, so any that stays shuts the face, and limits the growth by assumption. A lack of deposition by the precursor alone, or a window's upper end, is therefore no sign that it's stable. In the other limit, if its carbon can also become graphite with no barrier, which may be too easy, the precursor alone first goes on depositing at 425 °C in rev-vdW-DF2. Only bare C atoms and chains become graphite, so any other fragments can jam the face, and delay that by over 100 K.", "rev-vdW-DF2": 698.0, "r²SCAN+rVV10": 748.0, "optB88-vdW": 723.0}], "agreement": {"margin": 25.0, "all methods but RPBE": {"on_each_member's_sign": {"agree": 3, "disagree": 0}, "on_each_pair's_order": {"agree": 3, "disagree": 0}}, "all methods": {"on_each_member's_sign": {"agree": 3, "disagree": 0}, "on_each_pair's_order": {"agree": 3, "disagree": 0}}, "r²SCAN+rVV10 against rev-vdW-DF2": {"on_each_member's_sign": {"agree": 3, "disagree": 0}, "on_each_pair's_order": {"agree": 3, "disagree": 0}, "mean_difference": 50.0, "mean_absolute_difference_as_percent_of_the_mean_size": 7.5, "mean_absolute_difference_in_changes_between_members_as_percent_of_their_mean_size": 14.3}, "optB88-vdW against rev-vdW-DF2": {"on_each_member's_sign": {"agree": 3, "disagree": 0}, "on_each_pair's_order": {"agree": 3, "disagree": 0}, "mean_difference": 16.7, "mean_absolute_difference_as_percent_of_the_mean_size": 2.5, "mean_absolute_difference_in_changes_between_members_as_percent_of_their_mean_size": 7.1}}}, {"quantity": "the lowest temperature at which one dose of the precursor by itself leaves a C atom a nm² in broken ligands, in K", "methods_and_checks": ["Our own mean-field simulations of thermal ALD on one face of the film, every 25 °C from 50 to 650 °C, with rate constants from plane-wave DFT: rev-vdW-DF2's structures and vibrations, and each functional's single points. Doses are 10 Pa of the precursor for 2 s and 100 Pa of each co-reactant for 10 s. optB88-vdW is close kin to rev-vdW-DF2, and RPBE has no dispersion, which can give a molecule a false barrier to landing. The model has only the film's own surface and buries free carbon only where a quantity says so, so it can miss the decomposition that ends a real window. It assumes that by-products never return, so that an uphill cycle can run, that a dose of Si or B limits itself, and that just one layer of a compound film can react in a cycle, and mixes freely. It also assumes that H and a co-reactant's own species don't crowd the precursor's, though in DFT's layers they do. Many windows rest on that, so a note gives rev-vdW-DF2's value with shared crowding where it differs. Each cycle has its own list of steps, whose choice can change a carbon-bearing precursor's growth hundreds of times, and decide whether there is any. A full layer can jam, since a step's products need their whole size in it, which can give a false lack of growth. Growth can be very sensitive to those sizes: making one residue 7% smaller cut one cycle's a hundredfold, and giving fragments that differ only in H their own sizes, in place of one, moved some onsets by over 200 K, in several functionals alike. Growth counts as the film's where it's near its composition, the precursor doesn't go on depositing with its residues, and no one foreign solid stays favoured, with over one atom a nm² of its foreign elements on the face, through all the doses (in unlimited growth, the precursor's) of the last cycle, or of most of the last ones where they swing. One usually is after some dose, so a real film may be impure. Growth doesn't count as self-limited where a longer dose of the precursor, or of a co-reactant with Al or Zn, was found to raise the deposit steeply, to several layers. All four functionals put every checked deposition from a halide, a carbonyl or RuO4 too far uphill, by about half of its enthalpy's mean size, so a lack of growth, or etching, may be false even where they agree. This model missed our pass mark against published processes (70% of each outcome right, and temperatures within 50 K, better than guessing their median and 75% in order). So did an earlier version, whose cases guided its changes. It ran at its own doses, on flat faces, and is fitted to no case, but wasn't built blind to any. Growth counted, self-limited or not, at any temperature that the paper tried, unless one foreign solid stayed favoured. The figures are rev-vdW-DF2's. Its new cases are too few for a pass. Of 6 processes that grew the metal, it grew it in 3, but all of those are just old cases with one more dose. In 6 that grew an oxide or a nitride, it grew no metal, but nothing else either. For 7 precursors, its temperatures of decomposition were a mean 219 K from the published ones (42% of the absolute temperature; +162 K with its sign), or 120 K (23%; +40 K) if their carbon can become graphite, against 85 K for guessing their median. Many of the published ones are only upper bounds, and one is disputed. On the old cases, which are no test of the changes, it grew the metal in 19 of the 24 that did (RPBE in 4, and rev-vdW-DF2 in 2 if every adsorbate crowds every other), and wrongly in 3 of the 11 that didn't. It was off by 78 K (16%; +58 K) in 18 lowest reported temperatures of growth, against 47 K for guessing, and by 267 K (50%; +255 K) in 8 of decomposition, or 126 K (24%; +37 K) with graphite, against 86 K. Temperatures outside 50 to 650 °C count as those ends, and without graphite 9 of the 15 precursors didn't decompose below 650 °C. Most of the processes that grew the metal burn the ligands of Ru, Rh or Ir, and none confirms the model's growth from a chloride, or of a silicide or an aluminide. The model also missed our pass mark on published processes for Co, Cu, Ni, Pt, W and four nitrides, with no silicide or aluminide among them. They were listed beforehand, but the model was then changed after runs on closely related cycles, and a few weren't calculated. In rev-vdW-DF2 it grew the metal in 13 of 15 that did (7 if every adsorbate crowds every other, and 4 in RPBE), though two of those were only a Cu precursor's own decomposition. The count stayed at 13 until more of nitrogen's steps were added, which made it 14, but that came after these results had been seen, so the gain is no test. It grew the metal in just 2 of 12 more that had been set aside as poorer tests. It grew a conducting nitride in 2 of 10 that did, and only from 450 °C. Of 28 that gave an oxide, another nitride or nothing, it wrongly grew the conductor in 11 (4 with that crowding), and nothing in 14. With O₂ or O₃ as the only co-reactant, all 12 processes of Co, Cu, Ni and W really gave oxides, but it gave the metal in 7. It was off by a mean 122 K (23% of the absolute temperature; +89 K with its sign) in 11 lowest reported temperatures of growth, most of all on the nitrides, against 79 K for guessing their median. In 11 temperatures of decomposition, many only bounds and none on Cu or Ni, it was off by 264 K (51%; +264 K), or 135 K (26%; +84 K) with graphite, against 66 K. Those figures count as 650 °C the 2 that didn't grow below that, and the 7 that didn't decompose (1 with graphite)."], "members": [{"member": "NiSi(010)", "note": "Perhaps lower in rev-vdW-DF2, r²SCAN+rVV10, optB88-vdW and RPBE. With shared crowding, 398 K. Any metal from the precursor by itself grows at this compound face's rates, though it would soon cover the face, so such growth may be false. As the precursor lands, a ligand already lets go of much of its hold on the metal, so its binding includes that, and its first barriers aren't those of the whole molecule. Whether a search finds such a form is partly chance, and can make similar precursors' binding differ by over 2 eV. The precursor's carbon has no sink in the model's main runs, so any that stays shuts the face, and limits the growth by assumption. A lack of deposition by the precursor alone, or a window's upper end, is therefore no sign that it's stable. In the other limit, if its carbon can also become graphite with no barrier, which may be too easy, the precursor alone first goes on depositing at 200 °C in rev-vdW-DF2. Only bare C atoms and chains become graphite, so any other fragments can jam the face, and delay that by over 100 K. Near or below the simulated amounts of Ni* and O*, DFT's layers rebuild the face or react, so their saturation is unsure, and a real face may go on reacting.", "rev-vdW-DF2": 323.0, "r²SCAN+rVV10": 323.0, "optB88-vdW": 323.0, "RPBE": 323.0}, {"member": "NiSi(111)", "note": "Perhaps lower in rev-vdW-DF2, r²SCAN+rVV10 and optB88-vdW. With shared crowding, 448 K. As the precursor lands, a ligand already lets go of much of its hold on the metal, so its binding includes that, and its first barriers aren't those of the whole molecule. Whether a search finds such a form is partly chance, and can make similar precursors' binding differ by over 2 eV. The precursor's carbon has no sink in the model's main runs, so any that stays shuts the face, and limits the growth by assumption. A lack of deposition by the precursor alone, or a window's upper end, is therefore no sign that it's stable. In the other limit, if its carbon can also become graphite with no barrier, which may be too easy, the precursor alone still stops up to 650 °C in rev-vdW-DF2. Other residues, or fragments that don't reach bare C, can still shut the face, so that is no sign of stability either. Near or below the simulated amounts of O*, DFT's layers rebuild the face or react, so their saturation is unsure, and a real face may go on reacting.", "rev-vdW-DF2": 323.0, "r²SCAN+rVV10": 323.0, "optB88-vdW": 323.0}, {"member": "NiSi₂(111)", "note": "None up to 923 K in RPBE. Perhaps lower in rev-vdW-DF2, r²SCAN+rVV10 and optB88-vdW. With shared crowding, 473 K. Any metal from the precursor by itself grows at this compound face's rates, though it would soon cover the face, so such growth may be false. The precursor's carbon has no sink in the model's main runs, so any that stays shuts the face, and limits the growth by assumption. A lack of deposition by the precursor alone, or a window's upper end, is therefore no sign that it's stable. In the other limit, if its carbon can also become graphite with no barrier, which may be too easy, the precursor alone still stops up to 650 °C in rev-vdW-DF2. Other residues, or fragments that don't reach bare C, can still shut the face, so that is no sign of stability either. Near or below the simulated amounts of O*, DFT's layers rebuild the face or react, so their saturation is unsure, and a real face may go on reacting.", "rev-vdW-DF2": 323.0, "r²SCAN+rVV10": 323.0, "optB88-vdW": 323.0}, {"member": "δ-Ni₂Si(100)", "note": "None up to 923 K in RPBE. Perhaps lower in rev-vdW-DF2, r²SCAN+rVV10 and optB88-vdW. With shared crowding, 373 K. Any metal from the precursor by itself grows at this compound face's rates, though it would soon cover the face, so such growth may be false. The precursor's carbon has no sink in the model's main runs, so any that stays shuts the face, and limits the growth by assumption. A lack of deposition by the precursor alone, or a window's upper end, is therefore no sign that it's stable. In the other limit, if its carbon can also become graphite with no barrier, which may be too easy, the precursor alone first goes on depositing at 425 °C in rev-vdW-DF2. Only bare C atoms and chains become graphite, so any other fragments can jam the face, and delay that by over 100 K.", "rev-vdW-DF2": 323.0, "r²SCAN+rVV10": 323.0, "optB88-vdW": 323.0}]}, {"quantity": "the lowest temperature at which the precursor by itself goes on depositing if its carbon can also become graphite with no barrier, in K", "methods_and_checks": ["Our own mean-field simulations of thermal ALD on one face of the film, every 25 °C from 50 to 650 °C, with rate constants from plane-wave DFT: rev-vdW-DF2's structures and vibrations, and each functional's single points. Doses are 10 Pa of the precursor for 2 s and 100 Pa of each co-reactant for 10 s. optB88-vdW is close kin to rev-vdW-DF2, and RPBE has no dispersion, which can give a molecule a false barrier to landing. The model has only the film's own surface and buries free carbon only where a quantity says so, so it can miss the decomposition that ends a real window. It assumes that by-products never return, so that an uphill cycle can run, that a dose of Si or B limits itself, and that just one layer of a compound film can react in a cycle, and mixes freely. It also assumes that H and a co-reactant's own species don't crowd the precursor's, though in DFT's layers they do. Many windows rest on that, so a note gives rev-vdW-DF2's value with shared crowding where it differs. Each cycle has its own list of steps, whose choice can change a carbon-bearing precursor's growth hundreds of times, and decide whether there is any. A full layer can jam, since a step's products need their whole size in it, which can give a false lack of growth. Growth can be very sensitive to those sizes: making one residue 7% smaller cut one cycle's a hundredfold, and giving fragments that differ only in H their own sizes, in place of one, moved some onsets by over 200 K, in several functionals alike. Growth counts as the film's where it's near its composition, the precursor doesn't go on depositing with its residues, and no one foreign solid stays favoured, with over one atom a nm² of its foreign elements on the face, through all the doses (in unlimited growth, the precursor's) of the last cycle, or of most of the last ones where they swing. One usually is after some dose, so a real film may be impure. Growth doesn't count as self-limited where a longer dose of the precursor, or of a co-reactant with Al or Zn, was found to raise the deposit steeply, to several layers. All four functionals put every checked deposition from a halide, a carbonyl or RuO4 too far uphill, by about half of its enthalpy's mean size, so a lack of growth, or etching, may be false even where they agree. This model missed our pass mark against published processes (70% of each outcome right, and temperatures within 50 K, better than guessing their median and 75% in order). So did an earlier version, whose cases guided its changes. It ran at its own doses, on flat faces, and is fitted to no case, but wasn't built blind to any. Growth counted, self-limited or not, at any temperature that the paper tried, unless one foreign solid stayed favoured. The figures are rev-vdW-DF2's. Its new cases are too few for a pass. Of 6 processes that grew the metal, it grew it in 3, but all of those are just old cases with one more dose. In 6 that grew an oxide or a nitride, it grew no metal, but nothing else either. For 7 precursors, its temperatures of decomposition were a mean 219 K from the published ones (42% of the absolute temperature; +162 K with its sign), or 120 K (23%; +40 K) if their carbon can become graphite, against 85 K for guessing their median. Many of the published ones are only upper bounds, and one is disputed. On the old cases, which are no test of the changes, it grew the metal in 19 of the 24 that did (RPBE in 4, and rev-vdW-DF2 in 2 if every adsorbate crowds every other), and wrongly in 3 of the 11 that didn't. It was off by 78 K (16%; +58 K) in 18 lowest reported temperatures of growth, against 47 K for guessing, and by 267 K (50%; +255 K) in 8 of decomposition, or 126 K (24%; +37 K) with graphite, against 86 K. Temperatures outside 50 to 650 °C count as those ends, and without graphite 9 of the 15 precursors didn't decompose below 650 °C. Most of the processes that grew the metal burn the ligands of Ru, Rh or Ir, and none confirms the model's growth from a chloride, or of a silicide or an aluminide. The model also missed our pass mark on published processes for Co, Cu, Ni, Pt, W and four nitrides, with no silicide or aluminide among them. They were listed beforehand, but the model was then changed after runs on closely related cycles, and a few weren't calculated. In rev-vdW-DF2 it grew the metal in 13 of 15 that did (7 if every adsorbate crowds every other, and 4 in RPBE), though two of those were only a Cu precursor's own decomposition. The count stayed at 13 until more of nitrogen's steps were added, which made it 14, but that came after these results had been seen, so the gain is no test. It grew the metal in just 2 of 12 more that had been set aside as poorer tests. It grew a conducting nitride in 2 of 10 that did, and only from 450 °C. Of 28 that gave an oxide, another nitride or nothing, it wrongly grew the conductor in 11 (4 with that crowding), and nothing in 14. With O₂ or O₃ as the only co-reactant, all 12 processes of Co, Cu, Ni and W really gave oxides, but it gave the metal in 7. It was off by a mean 122 K (23% of the absolute temperature; +89 K with its sign) in 11 lowest reported temperatures of growth, most of all on the nitrides, against 79 K for guessing their median. In 11 temperatures of decomposition, many only bounds and none on Cu or Ni, it was off by 264 K (51%; +264 K), or 135 K (26%; +84 K) with graphite, against 66 K. Those figures count as 650 °C the 2 that didn't grow below that, and the 7 that didn't decompose (1 with graphite)."], "members": [{"member": "NiSi(010)", "note": "Any metal from the precursor by itself grows at this compound face's rates, though it would soon cover the face, so such growth may be false. As the precursor lands, a ligand already lets go of much of its hold on the metal, so its binding includes that, and its first barriers aren't those of the whole molecule. Whether a search finds such a form is partly chance, and can make similar precursors' binding differ by over 2 eV. The precursor's carbon has no sink in the model's main runs, so any that stays shuts the face, and limits the growth by assumption. A lack of deposition by the precursor alone, or a window's upper end, is therefore no sign that it's stable. In the other limit, if its carbon can also become graphite with no barrier, which may be too easy, the precursor alone first goes on depositing at 200 °C in rev-vdW-DF2. Only bare C atoms and chains become graphite, so any other fragments can jam the face, and delay that by over 100 K. Near or below the simulated amounts of Ni* and O*, DFT's layers rebuild the face or react, so their saturation is unsure, and a real face may go on reacting.", "rev-vdW-DF2": 473.0, "r²SCAN+rVV10": 498.0, "optB88-vdW": 473.0, "RPBE": 498.0}, {"member": "NiSi(111)", "note": "No temperature can be given in rev-vdW-DF2, r²SCAN+rVV10, optB88-vdW and RPBE. As the precursor lands, a ligand already lets go of much of its hold on the metal, so its binding includes that, and its first barriers aren't those of the whole molecule. Whether a search finds such a form is partly chance, and can make similar precursors' binding differ by over 2 eV. The precursor's carbon has no sink in the model's main runs, so any that stays shuts the face, and limits the growth by assumption. A lack of deposition by the precursor alone, or a window's upper end, is therefore no sign that it's stable. In the other limit, if its carbon can also become graphite with no barrier, which may be too easy, the precursor alone still stops up to 650 °C in rev-vdW-DF2. Other residues, or fragments that don't reach bare C, can still shut the face, so that is no sign of stability either. Near or below the simulated amounts of O*, DFT's layers rebuild the face or react, so their saturation is unsure, and a real face may go on reacting."}, {"member": "NiSi₂(111)", "note": "No temperature can be given in rev-vdW-DF2, r²SCAN+rVV10, optB88-vdW and RPBE. Any metal from the precursor by itself grows at this compound face's rates, though it would soon cover the face, so such growth may be false. The precursor's carbon has no sink in the model's main runs, so any that stays shuts the face, and limits the growth by assumption. A lack of deposition by the precursor alone, or a window's upper end, is therefore no sign that it's stable. In the other limit, if its carbon can also become graphite with no barrier, which may be too easy, the precursor alone still stops up to 650 °C in rev-vdW-DF2. Other residues, or fragments that don't reach bare C, can still shut the face, so that is no sign of stability either. Near or below the simulated amounts of O*, DFT's layers rebuild the face or react, so their saturation is unsure, and a real face may go on reacting."}, {"member": "δ-Ni₂Si(100)", "note": "With shared crowding, 323 K. Any metal from the precursor by itself grows at this compound face's rates, though it would soon cover the face, so such growth may be false. The precursor's carbon has no sink in the model's main runs, so any that stays shuts the face, and limits the growth by assumption. A lack of deposition by the precursor alone, or a window's upper end, is therefore no sign that it's stable. In the other limit, if its carbon can also become graphite with no barrier, which may be too easy, the precursor alone first goes on depositing at 425 °C in rev-vdW-DF2. Only bare C atoms and chains become graphite, so any other fragments can jam the face, and delay that by over 100 K.", "rev-vdW-DF2": 698.0, "r²SCAN+rVV10": 748.0, "optB88-vdW": 698.0, "RPBE": 923.0}], "agreement": {"margin": 25.0, "all methods but RPBE": {"on_each_member's_sign": {"agree": 2, "disagree": 0}, "on_each_pair's_order": {"agree": 1, "disagree": 0}}, "all methods": {"on_each_member's_sign": {"agree": 2, "disagree": 0}, "on_each_pair's_order": {"agree": 1, "disagree": 0}}, "r²SCAN+rVV10 against rev-vdW-DF2": {"on_each_member's_sign": {"agree": 2, "disagree": 0}, "on_each_pair's_order": {"agree": 1, "disagree": 0}, "mean_difference": 37.5, "mean_absolute_difference_as_percent_of_the_mean_size": 6.4, "mean_absolute_difference_in_changes_between_members_as_percent_of_their_mean_size": 11.1}, "optB88-vdW against rev-vdW-DF2": {"on_each_member's_sign": {"agree": 2, "disagree": 0}, "on_each_pair's_order": {"agree": 1, "disagree": 0}, "mean_difference": 0.0, "mean_absolute_difference_as_percent_of_the_mean_size": 0.0, "mean_absolute_difference_in_changes_between_members_as_percent_of_their_mean_size": 0.0}, "RPBE against rev-vdW-DF2": {"on_each_member's_sign": {"agree": 2, "disagree": 0}, "on_each_pair's_order": {"agree": 1, "disagree": 0}, "mean_difference": 125.0, "mean_absolute_difference_as_percent_of_the_mean_size": 21.3, "mean_absolute_difference_in_changes_between_members_as_percent_of_their_mean_size": 88.9}}}, {"quantity": "the width of the film's window of self-limited growth up to 400 °C, in K (25 for each temperature in it)", "methods_and_checks": ["Our own mean-field simulations of thermal ALD on one face of the film, every 25 °C from 50 to 650 °C, with rate constants from plane-wave DFT: rev-vdW-DF2's structures and vibrations, and each functional's single points. Doses are 10 Pa of the precursor for 2 s and 100 Pa of each co-reactant for 10 s. optB88-vdW is close kin to rev-vdW-DF2, and RPBE has no dispersion, which can give a molecule a false barrier to landing. The model has only the film's own surface and buries free carbon only where a quantity says so, so it can miss the decomposition that ends a real window. It assumes that by-products never return, so that an uphill cycle can run, that a dose of Si or B limits itself, and that just one layer of a compound film can react in a cycle, and mixes freely. It also assumes that H and a co-reactant's own species don't crowd the precursor's, though in DFT's layers they do. Many windows rest on that, so a note gives rev-vdW-DF2's value with shared crowding where it differs. Each cycle has its own list of steps, whose choice can change a carbon-bearing precursor's growth hundreds of times, and decide whether there is any. A full layer can jam, since a step's products need their whole size in it, which can give a false lack of growth. Growth can be very sensitive to those sizes: making one residue 7% smaller cut one cycle's a hundredfold, and giving fragments that differ only in H their own sizes, in place of one, moved some onsets by over 200 K, in several functionals alike. Growth counts as the film's where it's near its composition, the precursor doesn't go on depositing with its residues, and no one foreign solid stays favoured, with over one atom a nm² of its foreign elements on the face, through all the doses (in unlimited growth, the precursor's) of the last cycle, or of most of the last ones where they swing. One usually is after some dose, so a real film may be impure. Growth doesn't count as self-limited where a longer dose of the precursor, or of a co-reactant with Al or Zn, was found to raise the deposit steeply, to several layers. All four functionals put every checked deposition from a halide, a carbonyl or RuO4 too far uphill, by about half of its enthalpy's mean size, so a lack of growth, or etching, may be false even where they agree. This model missed our pass mark against published processes (70% of each outcome right, and temperatures within 50 K, better than guessing their median and 75% in order). So did an earlier version, whose cases guided its changes. It ran at its own doses, on flat faces, and is fitted to no case, but wasn't built blind to any. Growth counted, self-limited or not, at any temperature that the paper tried, unless one foreign solid stayed favoured. The figures are rev-vdW-DF2's. Its new cases are too few for a pass. Of 6 processes that grew the metal, it grew it in 3, but all of those are just old cases with one more dose. In 6 that grew an oxide or a nitride, it grew no metal, but nothing else either. For 7 precursors, its temperatures of decomposition were a mean 219 K from the published ones (42% of the absolute temperature; +162 K with its sign), or 120 K (23%; +40 K) if their carbon can become graphite, against 85 K for guessing their median. Many of the published ones are only upper bounds, and one is disputed. On the old cases, which are no test of the changes, it grew the metal in 19 of the 24 that did (RPBE in 4, and rev-vdW-DF2 in 2 if every adsorbate crowds every other), and wrongly in 3 of the 11 that didn't. It was off by 78 K (16%; +58 K) in 18 lowest reported temperatures of growth, against 47 K for guessing, and by 267 K (50%; +255 K) in 8 of decomposition, or 126 K (24%; +37 K) with graphite, against 86 K. Temperatures outside 50 to 650 °C count as those ends, and without graphite 9 of the 15 precursors didn't decompose below 650 °C. Most of the processes that grew the metal burn the ligands of Ru, Rh or Ir, and none confirms the model's growth from a chloride, or of a silicide or an aluminide. The model also missed our pass mark on published processes for Co, Cu, Ni, Pt, W and four nitrides, with no silicide or aluminide among them. They were listed beforehand, but the model was then changed after runs on closely related cycles, and a few weren't calculated. In rev-vdW-DF2 it grew the metal in 13 of 15 that did (7 if every adsorbate crowds every other, and 4 in RPBE), though two of those were only a Cu precursor's own decomposition. The count stayed at 13 until more of nitrogen's steps were added, which made it 14, but that came after these results had been seen, so the gain is no test. It grew the metal in just 2 of 12 more that had been set aside as poorer tests. It grew a conducting nitride in 2 of 10 that did, and only from 450 °C. Of 28 that gave an oxide, another nitride or nothing, it wrongly grew the conductor in 11 (4 with that crowding), and nothing in 14. With O₂ or O₃ as the only co-reactant, all 12 processes of Co, Cu, Ni and W really gave oxides, but it gave the metal in 7. It was off by a mean 122 K (23% of the absolute temperature; +89 K with its sign) in 11 lowest reported temperatures of growth, most of all on the nitrides, against 79 K for guessing their median. In 11 temperatures of decomposition, many only bounds and none on Cu or Ni, it was off by 264 K (51%; +264 K), or 135 K (26%; +84 K) with graphite, against 66 K. Those figures count as 650 °C the 2 that didn't grow below that, and the 7 that didn't decompose (1 with graphite)."], "members": [{"member": "NiSi(010)", "note": "Any metal from the precursor by itself grows at this compound face's rates, though it would soon cover the face, so such growth may be false. As the precursor lands, a ligand already lets go of much of its hold on the metal, so its binding includes that, and its first barriers aren't those of the whole molecule. Whether a search finds such a form is partly chance, and can make similar precursors' binding differ by over 2 eV. The precursor's carbon has no sink in the model's main runs, so any that stays shuts the face, and limits the growth by assumption. A lack of deposition by the precursor alone, or a window's upper end, is therefore no sign that it's stable. In the other limit, if its carbon can also become graphite with no barrier, which may be too easy, the precursor alone first goes on depositing at 200 °C in rev-vdW-DF2. Only bare C atoms and chains become graphite, so any other fragments can jam the face, and delay that by over 100 K. Growth counts as self-limited at 150 to 175 °C in optB88-vdW, though it's unlimited at a lower temperature. Only thresholds tell the two apart, so it may still rise in step with the dose. In rev-vdW-DF2 at 50 to 350 °C a dose converts or removes nearly all of the main solid in the one layer within reach, so with a deeper reach it might go on. Near or below the simulated amounts of Ni* and O*, DFT's layers rebuild the face or react, so their saturation is unsure, and a real face may go on reacting.", "rev-vdW-DF2": 0.0, "r²SCAN+rVV10": 0.0, "optB88-vdW": 0.0, "RPBE": 0.0}, {"member": "NiSi(111)", "note": "As the precursor lands, a ligand already lets go of much of its hold on the metal, so its binding includes that, and its first barriers aren't those of the whole molecule. Whether a search finds such a form is partly chance, and can make similar precursors' binding differ by over 2 eV. The precursor's carbon has no sink in the model's main runs, so any that stays shuts the face, and limits the growth by assumption. A lack of deposition by the precursor alone, or a window's upper end, is therefore no sign that it's stable. In the other limit, if its carbon can also become graphite with no barrier, which may be too easy, the precursor alone still stops up to 650 °C in rev-vdW-DF2. Other residues, or fragments that don't reach bare C, can still shut the face, so that is no sign of stability either. Near or below the simulated amounts of O*, DFT's layers rebuild the face or react, so their saturation is unsure, and a real face may go on reacting.", "rev-vdW-DF2": 0.0, "r²SCAN+rVV10": 0.0, "optB88-vdW": 0.0, "RPBE": 0.0}, {"member": "NiSi₂(111)", "note": "Any metal from the precursor by itself grows at this compound face's rates, though it would soon cover the face, so such growth may be false. The precursor's carbon has no sink in the model's main runs, so any that stays shuts the face, and limits the growth by assumption. A lack of deposition by the precursor alone, or a window's upper end, is therefore no sign that it's stable. In the other limit, if its carbon can also become graphite with no barrier, which may be too easy, the precursor alone still stops up to 650 °C in rev-vdW-DF2. Other residues, or fragments that don't reach bare C, can still shut the face, so that is no sign of stability either. Near or below the simulated amounts of O*, DFT's layers rebuild the face or react, so their saturation is unsure, and a real face may go on reacting.", "rev-vdW-DF2": 0.0, "r²SCAN+rVV10": 0.0, "optB88-vdW": 0.0, "RPBE": 0.0}, {"member": "δ-Ni₂Si(100)", "note": "Any metal from the precursor by itself grows at this compound face's rates, though it would soon cover the face, so such growth may be false. The precursor's carbon has no sink in the model's main runs, so any that stays shuts the face, and limits the growth by assumption. A lack of deposition by the precursor alone, or a window's upper end, is therefore no sign that it's stable. In the other limit, if its carbon can also become graphite with no barrier, which may be too easy, the precursor alone first goes on depositing at 425 °C in rev-vdW-DF2. Only bare C atoms and chains become graphite, so any other fragments can jam the face, and delay that by over 100 K. Near or below the simulated amounts of Si*, DFT's layers rebuild the face or react, so their saturation is unsure, and a real face may go on reacting.", "rev-vdW-DF2": 0.0, "r²SCAN+rVV10": 0.0, "optB88-vdW": 0.0, "RPBE": 0.0}], "agreement": {"margin": 25.0, "all methods but RPBE": {"on_each_member's_sign": {"agree": 0, "disagree": 0, "too_close_to_tell": 4}, "on_each_pair's_order": {"agree": 0, "disagree": 0, "too_close_to_tell": 6}}, "all methods": {"on_each_member's_sign": {"agree": 0, "disagree": 0, "too_close_to_tell": 4}, "on_each_pair's_order": {"agree": 0, "disagree": 0, "too_close_to_tell": 6}}, "r²SCAN+rVV10 against rev-vdW-DF2": {"on_each_member's_sign": {"agree": 0, "disagree": 0, "too_close_to_tell": 4}, "on_each_pair's_order": {"agree": 0, "disagree": 0, "too_close_to_tell": 6}, "mean_difference": 0.0, "mean_absolute_difference_as_percent_of_the_mean_size": null, "mean_absolute_difference_in_changes_between_members_as_percent_of_their_mean_size": null}, "optB88-vdW against rev-vdW-DF2": {"on_each_member's_sign": {"agree": 0, "disagree": 0, "too_close_to_tell": 4}, "on_each_pair's_order": {"agree": 0, "disagree": 0, "too_close_to_tell": 6}, "mean_difference": 0.0, "mean_absolute_difference_as_percent_of_the_mean_size": null, "mean_absolute_difference_in_changes_between_members_as_percent_of_their_mean_size": null}, "RPBE against rev-vdW-DF2": {"on_each_member's_sign": {"agree": 0, "disagree": 0, "too_close_to_tell": 4}, "on_each_pair's_order": {"agree": 0, "disagree": 0, "too_close_to_tell": 6}, "mean_difference": 0.0, "mean_absolute_difference_as_percent_of_the_mean_size": null, "mean_absolute_difference_in_changes_between_members_as_percent_of_their_mean_size": null}}}]}